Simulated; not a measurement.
{"reaction": "IrCp(CO) + Si2H6 → Ir(SiH3)2Cp(CO)", "what": "Oxidative addition in the gas: the metal inserts into the Si–SiH3 bond of Si2H6.", "abbreviations": {"Cp": "cyclopentadienyl, C5H5"}, "about": "One reaction of two uncharged molecules in the gas. The first is a precursor for atomic layer or chemical vapour deposition, a fragment of one or the product of its earlier exchanges, and the other a co-reactant, etchant, by-product or radical that it may meet. Such reactions run where doses overlap, and are only analogues of those on a surface. The reaction was listed by rule, so the same pair may react faster in another way, and its molecules may never have been made. Each is taken as a monomer, though some, such as BH3 and many of Al's, dimerise. Formulas show which atoms are joined, and no multiple bonds.", "method": {"program": "PySCF 2.15.1, in Gaussian basis sets with density fitting. Elements beyond Kr have scalar-relativistic core potentials, and lighter ones no relativity.", "search": "The learned potential OrbMol-v2 searched each molecule's shapes, conformers and spins. It sought the path from random guesses with the bonds half made, and by drawing the free molecules together, and followed each saddle down on both sides. Isomers of one complex are taken to interconvert freely.", "structures": "The lowest few forms of each molecule and the lowest path's saddles were relaxed in ωB97X-D3(BJ), in def2-TZVP with def2-SVP on C and H. So were that path's intermediates, and the reactants' complex and the deepest one where the potential binds them by over 34 kJ/mol, in one whole spin. That functional also gave the harmonic vibrations (by finite differences), the dipoles, the Mayer bond orders and the Hirshfeld charges, whose free atoms are spherical, spin-restricted Hartree–Fock ones.", "energies": "Single points on those structures in def2-TZVPD, with no counterpoise correction. ωB97M-V is the main method, and each molecule has the spin that is lowest in it. Open shells are unrestricted, and so is a singlet saddle, pair's complex or molecule with a partly filled d shell, where ωB97X-D3(BJ) finds that lower. Those states were tested for stability only in that functional, from which the others start. The d⁰ molecules of Cr, Ru and Os were tested too, unless a doubt says otherwise, but are taken as open shells only where all four functionals prefer that by 8 kJ/mol or more, since exact exchange favours it. Other singlet molecules are restricted and untested. r²SCAN has no exact exchange, and usually puts barriers too low. Spin–orbit coupling is left out, but for the levels of free O, OH and halogen atoms, which are from separate first-order PBE0 runs in our DFT code.", "thermal_terms": "Ideal gases at 1 bar, of rigid rotors with unscaled harmonic vibrations, each in one conformer. The entropy of modes under about 100 cm⁻¹ is damped by Grimme's formula. All the methods share these terms."}, "known_errors": ["Against measurements on small molecules, ωB97M-V missed three of our five marks. Its reaction enthalpies are off by 7 kJ/mol on average (8%) in 27 cases with no transition metal, which passed, and by 20 (24%) in 14 with one, which missed. Its 16 rates of abstraction are off threefold on average, which passed. Its 12 other rates are off twentyfold, and their changes between like cases by 106%, which missed. The worst are its only two of transition metals: Ti(NMe2)4 with NH3 is ten million times too slow, for no known reason, and Fe(CO)4 with H2, which changes spin, 20,000 times too fast. Its 20 activation energies are off by 7 kJ/mol (42%), which missed. In that order CCSD(T), which lacks that Ti case, is off by 6%, 16%, elevenfold, eightfold and 21%. Four more cases have no calculated rate. Nearly all the rates are of silanes and germanes, and none is of Mo, W, Ru, Rh or Ir, nor of an exchange between centres, a silylation, an addition to an oxo or a transfer of O.", "In 47 random cases with a rate, most of them small, a separate search from other random starts gave one over ten times higher in 1 (2%), by 300,000 times, and over ten times lower in 2.", "DFT refines only the potential's lowest saddle for a stage, unless that fails. "], "molecules": {"IrCp(CO)": {"spin": "triplet", "other_spins_over_it_kJ_mol": {"singlet, as one determinant that mixes spins (⟨S²⟩ is 0.56 in ωB97M-V), so the pure spin's gap can be twice this": {"ωB97M-V": 9.7, "PW6B95-D3(BJ)": 6.1, "PBE0-D3(BJ)": 8.6, "r²SCAN-D4": 11.7}}, "charges_e": ["Ir +0.03"], "dipole_D": 2.92, "symmetry_number": 1}, "Si2H6": {"spin": "singlet", "reacting_bonds": ["Si–Si 2.33 Å, order 0.95"], "charges_e": ["Si +0.20"], "dipole_D": 0.0, "symmetry_number": 6}, "Ir(SiH3)2Cp(CO)": {"spin": "singlet", "reacting_bonds": ["Ir–Si 2.35 Å, order 0.88", "Ir–Si 2.35 Å, order 0.90"], "charges_e": ["Ir +0.04"], "dipole_D": 4.69, "symmetry_number": 1}}, "the_parted_bond_in_the_product": "Si–Si 3.05 Å, order 0.13", "reaction_enthalpy_at_298_K_kJ_mol": {"ωB97M-V": -351.2, "PW6B95-D3(BJ)": -339.2, "PBE0-D3(BJ)": -344.9, "r²SCAN-D4": -335.6, "range": "15.6 kJ/mol, 5% of their mean size", "signs": "agree"}, "of_which_zero_point_kJ_mol": 11.9, "reaction_entropy_at_298_K_J_mol_K": -187.2, "ωB97M-V_reaction_free_energy_at_1_bar_kJ_mol": {"100 °C": -280.9, "200 °C": -261.6, "300 °C": -242.4, "400 °C": -223.3}, "paths": [{"whole_spin": "singlet", "tries": 288, "path": "None was found, which doesn't show that the reaction is slow."}, {"whole_spin": "triplet", "tries": 240, "path": "The lowest found, which DFT didn't confirm whole, so it has no rate. A lower one may exist.", "stages": [{"no_saddle_in_DFT": "The potential has one between the reactants' complex and the product. DFT converged one from it, but its descents didn't reach those minima.", "electronic_energy_of_the_potentials_saddle_over_the_free_reactants_kJ_mol": {"ωB97M-V": -13.2, "PW6B95-D3(BJ)": -23.1, "PBE0-D3(BJ)": -24.3, "r²SCAN-D4": -26.5, "range": "13.3 kJ/mol, 61% of their mean size", "signs": "agree"}}]}], "doubts": ["An open 5d shell has strong spin–orbit coupling, which is left out, and can move these energies by tens of kJ/mol."], "run_times": ["search over shapes, conformers and spins, with the learned potential OrbMol-v2, 3 runs (8 to 21 atoms): 16 to 123 s each on 4 vCPUs (Intel Xeon).", "ωB97X-D3(BJ) relaxations and vibrations, and single points in four functionals, in PySCF, 2 runs (13 to 21 atoms): 1,896 to 2,429 s each on 8 vCPUs (AMD EPYC).", "ωB97X-D3(BJ) relaxations and vibrations, and single points in four functionals, in PySCF (8 atoms): 60 s on 4 vCPUs (AMD EPYC).", "search for a reaction's path, with the learned potential OrbMol-v2, 4 runs (21 atoms): 743 to 1,356 s each on 16 vCPUs (AMD EPYC).", "ωB97X-D3(BJ) saddle search and vibrations, and single points in four functionals, in PySCF (21 atoms): 19,997 s on 8 vCPUs (AMD EPYC).", "ωB97X-D3(BJ) relaxation of a complex, its vibrations, and single points in four functionals, in PySCF (21 atoms): 5,215 s on 8 vCPUs (AMD EPYC)."]}